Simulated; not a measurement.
{"material": "Pmn2₁ Te₂SO₇(010) on F-43m HfPdSn(100)", "family": "junctions of semiconductors and insulators", "design": {"substrate": "HfPdSn", "film": "Te2SO7", "fit": 1}, "method": "One abrupt interface between two stoichiometric slabs in vacuum, at 0 K, with the film strained to the substrate. Indices are on the axes of each space group's standard setting. Each crystal was relaxed beforehand in r²SCAN+rVV10 in VASP. The learned potential PET-MAD ranked its faces and endings, and with D3 chose the arrangement, and but for magnetic metals and some other magnets set the film's thinning and inner displacements and each slab's far face, which DFT holds as they are. r²SCAN+rVV10 in our DFT code (PAW, 480 eV, dipole correction) relaxed up to 6 Å on each side of the interface, and the same atoms of each slab alone, for up to three pairs of endings. The values are those of the pair with the highest work of separation less the cost of its two cuts, which is the potential's less what the bare slabs gain in DFT. Band edges are those of the unstrained bulk crystals in HSE06, plus any spin–orbit shift from r²SCAN in VASP, lined up by the atoms' potentials in each slab's middle, and followed to the interface along any field there.", "check_against_measurements": {"summary": "The valence offsets were compared with published measurements on 103 pairs, whatever face was measured, and the conduction offsets on 40, many of them derived from measured gaps. They were 0.91 and 0.93 eV off (root mean square). Half of the valence offsets were within 0.38 eV, but 19 missed by over 1 eV, and the worst by 3.9 eV. Sorted afterwards, those with a face that is said to be made neutral by a partly filled plane, or with a warning of a field, did no better than predicting no change, and those with a gap of over 6 eV were about 1.2 eV off. The work and the dipole are unchecked. About a fifth of the library was added after this comparison: most of its magnets, ordered alloys and semimetals, every crystal of over 24 atoms, and those with Pr, Nd or a noble gas.", "properties": {"valence offset": {"bar": "missed, with a mean error in a change of 0.92 eV, against a bar of 0.35 and 1.76 for predicting no change", "least_change_taken_as_resolved": "0.95 eV"}, "conduction offset": {"bar": "missed, with a mean error in a change of 0.70 eV, against a bar of 0.35 and 1.42 for predicting no change", "least_change_taken_as_resolved": "0.95 eV"}}}, "known_limit": "Our DFT code often warns that a k-mesh, which is shifted off Γ, lacks the crystal's symmetry. For 107 bulk crystals with that warning, the HSE06 gaps were within 0.1 eV of VASP's. Its effect on the slabs is untested.", "warnings": ["Nothing tests how far the two crystals would react in time, or whether this interface could be grown. Other faces, endings or oxygen contents can give very different values."], "caution": "Some of these results are doubtful; see the notes after them.", "substrate": {"formula": "HfPdSn", "space_group": "F-43m", "lattice_lengths_A": [6.301, 6.301, 6.301], "face": "(100)", "cells_in_the_ending": 2, "outer_planes_before_relaxing": "Pd, Hf₂Sn₂ at 1.6 Å", "on_the_relaxed_bare_face": "each element's outermost atom lies at a depth of 0.0 Å for Pd, 1.2 Å for Sn and 1.4 Å for Hf", "hse06_gap_eV": 0.58, "r2scan_rvv10_gap_without_spin_orbit_coupling_eV": 0.48, "spin_orbit_coupling_included": true, "bare_ionisation_energy_eV": 4.46, "bare_electron_affinity_eV": 3.88}, "film": {"formula": "Te2SO7", "space_group": "Pmn2_1", "lattice_lengths_A": [8.824, 6.931, 4.598], "face": "(010)", "cells_in_the_ending": 1, "outer_planes_before_relaxing": "O, SO₂ at 1.5 Å, O at 2.4 Å", "on_the_relaxed_bare_face": "each element's outermost atom lies at a depth of 0.0 Å for O, 1.3 Å for S and 3.3 Å for Te", "note": "The lattice lengths are the unstrained crystal's, and the bare levels the strained film's.", "hse06_gap_eV": 4.83, "r2scan_rvv10_gap_without_spin_orbit_coupling_eV": 4.11, "spin_orbit_coupling_included": true, "bare_ionisation_energy_eV": 9.15, "bare_electron_affinity_eV": 4.33}, "fit": "2 cells of Te₂SO₇(010) on 4 of HfPdSn(100), with [100] along [01-1], in 79.4 Å² and 204 atoms; the film is strained by +1.0% and −3.1% in the plane and +0.4% along its normal", "values": {"valence_offset_eV": -2.86, "conduction_offset_eV": 1.39, "work_of_separation_J_per_m2": 0.75, "shortest_distance_across_A": 2.02, "interface_dipole_eV": 1.84, "alignment": "straddling (type I), with the lower conduction edge in HfPdSn and the higher valence edge in HfPdSn"}, "standard_errors": {}, "definitions": {"valence_offset_eV": "The film's valence edge less the substrate's.", "conduction_offset_eV": "The film's conduction edge less the substrate's.", "work_of_separation_J_per_m2": "The energy to part the interface into two relaxed slabs, with the film still strained.", "shortest_distance_across_A": "The shortest distance between an atom of the substrate and one of the film.", "interface_dipole_eV": "How far joining raises the film's levels against the substrate's, from where a common vacuum level puts them."}, "search": ["the learned potential PET-MAD, with D3's dispersion, relaxed 32 placings, and has a work of separation of 1.07 J/m² for this one", "HfPdSn(100) is made neutral by a partly filled outer plane, and ends, before relaxing and in 2 cells of its face, in Pd, Hf₂Sn₂ at 1.6 Å", "Te₂SO₇ ends, before relaxing and in one cell of its face, in O, SO₂ at 1.5 Å, O at 2.4 Å"], "other_endings": [], "bonding": "shortest distance across 2.02 Å (O–Hf, the film's atom first); contacts within 1.17 times their covalent radii and 0.7 Å of both atoms' shortest: O–Hf 2.5 per nm² at 2.02 Å", "structure": {"cell_A": [[0.0, 8.911, 0.0], [-8.911, 0.0, 0.0], [0.0, 0.0, 60.48]], "symbols": "Pd Hf Sn Hf Sn Pd Pd Hf Sn Hf Sn Pd Pd Hf Sn Hf Sn Pd Pd Hf Sn Hf Sn Pd Pd Hf Sn Hf Sn Pd Pd Hf Sn Hf Sn Pd Pd Hf Sn Hf Sn Pd Pd Hf Sn Hf Sn Pd Pd Hf Sn Hf Sn Pd Pd Hf Sn Hf Sn Pd Pd Hf Sn Hf Sn Pd Pd Hf Sn Hf Sn Pd Pd Hf Sn Hf Sn Pd Pd Hf Sn Hf Sn Pd O S O O O Te Te O O O O O O Te Te O O O O S S O O O O Te Te O O O O O O Te Te O O O O S S O O O O Te Te O O O O O O Te Te O O O S O O S O O O Te Te O O O O O O Te Te O O O O S S O O O O Te Te O O O O O O Te Te O O O O S S O O O O Te Te O O O O O O Te Te O O O S O", "substrate_atoms": 84, "positions_from_the_learned_potential_A": [[-2.22, 4.45, 7.45], [-4.47, 4.46, 8.82], [-6.68, 6.5, 8.6], [-8.9, 4.46, 8.82], [-6.68, 2.4, 8.59], [-8.91, 6.68, 10.34], [-8.91, 2.23, 10.34], [-6.68, 2.23, 11.88], [-0.0, 4.46, 11.9], [-2.23, 2.22, 11.88], [-8.91, 0.0, 11.9], [-2.23, 4.46, 13.46], [-6.68, 4.46, 13.46], [-4.46, 4.46, 15.04], [-2.23, 2.23, 15.04], [0.0, 4.46, 15.04], [-6.68, 2.23, 15.04], [0.0, 6.68, 16.61], [0.0, 2.23, 16.61], [-6.68, 2.23, 18.19], [-0.0, 4.46, 18.19], [-6.68, 6.68, 18.19], [-4.46, 4.46, 18.19], [-2.23, 4.46, 19.76], [-6.68, 4.46, 19.76], [-4.46, 4.46, 21.34], [-2.23, 2.23, 21.34], [0.0, 4.46, 21.34], [-2.23, 6.68, 21.34], [-0.0, 6.68, 22.91], [-0.0, 2.23, 22.91], [-2.23, 6.71, 24.49], [-0.0, 4.46, 24.45], [-2.23, 2.2, 24.49], [-0.0, 8.91, 24.52], [-2.23, 4.46, 25.99], [-6.68, 4.45, 25.99], [-0.0, 8.86, 27.72], [-6.81, 6.65, 27.71], [-0.0, 4.55, 27.53], [-6.57, 2.27, 27.73], [-0.0, 2.43, 28.96], [-6.68, 8.91, 7.45], [-0.01, 0.0, 8.82], [-2.23, 2.05, 8.6], [-4.44, 0.0, 8.82], [-2.23, 6.86, 8.59], [-4.46, 2.23, 10.34], [-4.45, 6.68, 10.34], [-2.23, 6.69, 11.88], [-4.46, 0.0, 11.9], [-6.68, 6.68, 11.88], [-4.45, 4.46, 11.9], [-6.68, 8.91, 13.46], [-2.23, 8.91, 13.46], [0.0, 0.0, 15.04], [-6.68, 6.68, 15.04], [-4.46, 0.0, 15.04], [-2.23, 6.68, 15.04], [-4.46, 2.23, 16.61], [-4.46, 6.68, 16.61], [-2.23, 6.68, 18.19], [-4.46, 8.91, 18.19], [-2.23, 2.23, 18.19], [-0.0, 8.91, 18.19], [-6.68, 8.91, 19.76], [-2.23, 8.91, 19.76], [0.0, 0.0, 21.34], [-6.68, 6.68, 21.34], [-4.46, 0.0, 21.34], [-6.68, 2.23, 21.34], [-4.46, 2.23, 22.91], [-4.46, 6.68, 22.91], [-6.68, 2.2, 24.48], [-4.46, 8.91, 24.52], [-6.69, 6.71, 24.49], [-4.46, 4.45, 24.45], [-6.69, 0.0, 26.1], [-2.23, 8.91, 26.11], [-4.46, 4.36, 27.53], [-2.35, 2.27, 27.71], [-4.46, 0.04, 27.72], [-2.12, 6.64, 27.73], [-4.47, 6.47, 28.97], [-2.22, 4.46, 53.03], [-7.25, 4.45, 51.74], [-8.11, 5.68, 51.5], [-8.1, 3.23, 51.51], [-1.79, 4.45, 50.61], [-0.3, 6.19, 49.7], [-0.3, 2.7, 49.71], [-7.52, 6.87, 49.1], [-7.52, 2.01, 49.12], [-8.71, 4.45, 49.03], [-2.04, 8.9, 47.75], [-0.83, 6.5, 47.74], [-0.83, 2.39, 47.75], [-6.99, 7.12, 47.16], [-6.99, 1.77, 47.17], [-2.37, 4.47, 46.15], [-8.49, 8.91, 46.04], [-1.46, 7.67, 45.22], [-1.5, 1.21, 45.24], [-0.65, 8.91, 45.02], [-7.35, 4.45, 44.8], [-8.19, 5.67, 44.59], [-8.15, 3.21, 44.6], [-1.82, 4.47, 43.78], [-0.13, 0.02, 43.66], [-0.35, 6.22, 42.68], [-0.32, 2.67, 42.65], [-7.51, 6.83, 42.11], [-7.48, 2.17, 42.08], [-8.77, 4.47, 42.07], [-2.09, 0.01, 40.77], [-0.79, 6.62, 40.76], [-0.83, 2.39, 40.73], [-7.0, 7.12, 40.2], [-7.03, 1.77, 40.16], [-2.37, 4.47, 39.19], [-8.49, 8.91, 39.08], [-1.46, 7.67, 38.26], [-1.5, 1.21, 38.28], [-0.65, 8.91, 38.06], [-7.35, 4.45, 37.84], [-8.19, 5.67, 37.63], [-8.15, 3.21, 37.64], [-1.82, 4.47, 36.82], [-0.14, 0.03, 36.68], [-0.36, 6.21, 35.8], [-0.35, 2.67, 35.82], [-7.55, 6.84, 35.15], [-7.55, 2.04, 35.18], [-8.74, 4.44, 35.17], [-2.02, 8.9, 33.79], [-0.89, 6.44, 33.77], [-0.87, 2.42, 33.8], [-7.03, 7.11, 33.27], [-7.04, 1.77, 33.28], [-8.52, 8.87, 32.16], [-1.49, 7.64, 31.25], [-1.45, 1.19, 31.19], [-0.66, 8.85, 31.13], [-8.89, 8.8, 29.79], [-6.68, 4.46, 53.03], [-2.8, 4.45, 51.74], [-3.65, 5.68, 51.5], [-3.65, 3.23, 51.51], [-6.25, 4.45, 50.61], [-4.76, 6.19, 49.7], [-4.76, 2.7, 49.71], [-3.07, 6.87, 49.1], [-3.07, 2.01, 49.12], [-4.25, 4.45, 49.03], [-6.49, 8.9, 47.75], [-5.29, 6.5, 47.74], [-5.29, 2.39, 47.75], [-2.54, 7.12, 47.16], [-2.54, 1.77, 47.17], [-6.82, 4.47, 46.15], [-4.04, 8.91, 46.04], [-5.92, 7.67, 45.22], [-5.95, 1.21, 45.24], [-5.1, 8.91, 45.02], [-2.89, 4.45, 44.8], [-3.74, 5.67, 44.59], [-3.7, 3.21, 44.6], [-6.28, 4.47, 43.78], [-4.58, 0.02, 43.66], [-4.8, 6.22, 42.68], [-4.78, 2.67, 42.65], [-3.06, 6.83, 42.11], [-3.03, 2.17, 42.08], [-4.32, 4.47, 42.07], [-6.55, 0.01, 40.77], [-5.24, 6.62, 40.76], [-5.29, 2.39, 40.73], [-2.54, 7.12, 40.2], [-2.58, 1.77, 40.16], [-6.82, 4.47, 39.19], [-4.04, 8.91, 39.08], [-5.92, 7.67, 38.26], [-5.95, 1.21, 38.28], [-5.1, 8.91, 38.06], [-2.89, 4.45, 37.84], [-3.74, 5.67, 37.63], [-3.7, 3.21, 37.64], [-6.28, 4.47, 36.82], [-4.6, 0.02, 36.68], [-4.8, 6.22, 35.81], [-4.82, 2.68, 35.82], [-3.09, 6.84, 35.17], [-3.1, 2.04, 35.17], [-4.28, 4.45, 35.17], [-6.47, 8.9, 33.79], [-5.33, 6.46, 33.77], [-5.34, 2.43, 33.79], [-2.59, 7.11, 33.26], [-2.58, 1.77, 33.29], [-4.06, 0.04, 32.16], [-5.89, 7.72, 31.18], [-5.95, 1.26, 31.26], [-5.11, 0.06, 31.13], [-4.43, 0.13, 29.79]], "relaxed_positions_A": [[-2.22, 4.45, 7.45], [-4.47, 4.46, 8.82], [-6.68, 6.5, 8.6], [-8.9, 4.46, 8.82], [-6.68, 2.4, 8.59], [-8.91, 6.68, 10.34], [-8.91, 2.23, 10.34], [-6.68, 2.23, 11.88], [-0.0, 4.46, 11.9], [-2.23, 2.22, 11.88], [-8.91, 0.0, 11.9], [-2.23, 4.46, 13.46], [-6.68, 4.46, 13.46], [-4.46, 4.46, 15.04], [-2.23, 2.23, 15.04], [0.0, 4.46, 15.04], [-6.68, 2.23, 15.04], [0.0, 6.68, 16.61], [0.0, 2.23, 16.61], [-6.68, 2.23, 18.19], [0.0, 4.46, 18.19], [-6.68, 6.68, 18.19], [-4.46, 4.46, 18.19], [-2.23, 4.46, 19.76], [-6.68, 4.46, 19.76], [-4.46, 4.46, 21.34], [-2.23, 2.23, 21.34], [0.0, 4.46, 21.34], [-2.23, 6.68, 21.34], [0.0, 6.68, 22.91], [0.0, 2.23, 22.91], [-2.23, 6.7, 24.5], [-0.0, 4.46, 24.45], [-2.23, 2.21, 24.5], [-0.0, 8.91, 24.51], [-2.23, 4.46, 26.0], [-6.69, 4.45, 25.99], [0.01, 8.86, 27.76], [-6.78, 6.64, 27.68], [-0.01, 4.5, 27.55], [-6.61, 2.27, 27.71], [-0.03, 2.41, 29.04], [-6.68, 8.91, 7.45], [-0.01, 0.0, 8.82], [-2.23, 2.05, 8.6], [-4.44, 0.0, 8.82], [-2.23, 6.86, 8.59], [-4.46, 2.23, 10.34], [-4.45, 6.68, 10.34], [-2.23, 6.69, 11.88], [-4.46, 0.0, 11.9], [-6.68, 6.68, 11.88], [-4.45, 4.46, 11.9], [-6.68, 8.91, 13.46], [-2.23, 8.91, 13.46], [0.0, 0.0, 15.04], [-6.68, 6.68, 15.04], [-4.46, 0.0, 15.04], [-2.23, 6.68, 15.04], [-4.46, 2.23, 16.61], [-4.46, 6.68, 16.61], [-2.23, 6.68, 18.19], [-4.46, 8.91, 18.19], [-2.23, 2.23, 18.19], [0.0, 8.91, 18.19], [-6.68, 8.91, 19.76], [-2.23, 8.91, 19.76], [0.0, 0.0, 21.34], [-6.68, 6.68, 21.34], [-4.46, 0.0, 21.34], [-6.68, 2.23, 21.34], [-4.46, 2.23, 22.91], [-4.46, 6.68, 22.91], [-6.69, 2.21, 24.49], [-4.45, 8.91, 24.51], [-6.68, 6.7, 24.49], [-4.46, 4.45, 24.45], [-6.68, 0.0, 26.1], [-2.23, 8.9, 26.1], [-4.46, 4.4, 27.55], [-2.33, 2.25, 27.69], [-4.47, 0.03, 27.76], [-2.15, 6.65, 27.72], [-4.48, 6.48, 29.05], [-2.12, 4.49, 53.21], [-7.15, 4.49, 51.92], [-8.01, 5.71, 51.68], [-8.0, 3.26, 51.69], [-1.69, 4.49, 50.79], [-0.2, 6.22, 49.88], [-0.2, 2.74, 49.88], [-7.42, 6.9, 49.28], [-7.42, 2.05, 49.29], [-8.6, 4.48, 49.21], [-1.93, 8.93, 47.93], [-0.73, 6.54, 47.92], [-0.73, 2.42, 47.93], [-6.89, 7.15, 47.34], [-6.89, 1.8, 47.35], [-2.26, 4.5, 46.33], [-8.39, 8.94, 46.22], [-1.36, 7.71, 45.4], [-1.39, 1.24, 45.42], [-0.54, 8.94, 45.2], [-7.24, 4.48, 44.98], [-8.09, 5.7, 44.77], [-8.05, 3.25, 44.78], [-1.72, 4.5, 43.96], [-0.02, 0.05, 43.84], [-0.25, 6.25, 42.86], [-0.22, 2.7, 42.83], [-7.41, 6.86, 42.29], [-7.38, 2.2, 42.26], [-8.67, 4.5, 42.25], [-1.99, 0.05, 40.95], [-0.69, 6.65, 40.94], [-0.73, 2.43, 40.91], [-6.89, 7.15, 40.38], [-6.93, 1.8, 40.34], [-2.26, 4.5, 39.37], [-8.39, 8.94, 39.26], [-1.36, 7.71, 38.44], [-1.39, 1.24, 38.46], [-0.54, 8.94, 38.24], [-7.24, 4.48, 38.01], [-8.09, 5.7, 37.8], [-8.05, 3.25, 37.82], [-1.72, 4.5, 36.99], [-0.02, 0.05, 36.88], [-0.23, 6.32, 35.85], [-0.28, 2.79, 35.84], [-7.38, 6.9, 35.29], [-7.49, 2.07, 35.26], [-8.54, 4.54, 35.38], [-1.51, 9.2, 34.09], [-0.63, 6.53, 33.93], [-0.81, 2.89, 33.92], [-6.9, 7.14, 33.4], [-6.97, 1.76, 33.39], [-8.29, 8.78, 32.14], [-1.22, 7.5, 31.22], [-1.23, 1.07, 31.2], [-0.46, 8.73, 31.14], [-8.69, 8.74, 29.76], [-6.57, 4.49, 53.21], [-2.69, 4.49, 51.92], [-3.55, 5.71, 51.68], [-3.54, 3.26, 51.69], [-6.15, 4.49, 50.79], [-4.66, 6.22, 49.88], [-4.65, 2.74, 49.88], [-2.96, 6.9, 49.28], [-2.97, 2.05, 49.29], [-4.15, 4.48, 49.21], [-6.39, 8.93, 47.93], [-5.18, 6.54, 47.92], [-5.19, 2.42, 47.93], [-2.43, 7.15, 47.34], [-2.44, 1.8, 47.35], [-6.72, 4.5, 46.33], [-3.94, 8.94, 46.22], [-5.81, 7.71, 45.4], [-5.85, 1.24, 45.42], [-5.0, 8.94, 45.2], [-2.79, 4.48, 44.98], [-3.63, 5.7, 44.77], [-3.59, 3.25, 44.78], [-6.18, 4.5, 43.96], [-4.48, 0.05, 43.84], [-4.7, 6.25, 42.86], [-4.67, 2.7, 42.83], [-2.95, 6.86, 42.29], [-2.93, 2.2, 42.26], [-4.21, 4.5, 42.25], [-6.45, 0.05, 40.95], [-5.14, 6.65, 40.94], [-5.19, 2.43, 40.91], [-2.44, 7.15, 40.38], [-2.47, 1.8, 40.34], [-6.72, 4.5, 39.37], [-3.94, 8.94, 39.26], [-5.81, 7.71, 38.44], [-5.85, 1.24, 38.46], [-5.0, 8.94, 38.24], [-2.79, 4.48, 38.01], [-3.63, 5.7, 37.8], [-3.59, 3.25, 37.82], [-6.18, 4.5, 36.99], [-4.48, 0.05, 36.87], [-4.65, 6.24, 35.89], [-4.73, 2.69, 35.89], [-2.91, 6.65, 35.26], [-3.02, 2.14, 35.31], [-4.29, 4.45, 35.27], [-6.41, 8.92, 33.93], [-5.18, 6.53, 33.92], [-5.29, 2.43, 33.91], [-2.49, 6.62, 33.27], [-2.32, 1.76, 33.46], [-3.88, 0.18, 32.1], [-5.72, 7.72, 31.34], [-5.93, 1.26, 31.36], [-5.01, 0.11, 31.21], [-4.51, 0.15, 29.78]], "largest_force_eV_per_A": 0.09}, "notes_on_the_results": {"warnings": ["The slab of HfPdSn carries a field, by which its levels are put 0.26 eV higher at the interface than in its middle. The values are less sure for that.", "Alone, the slab of HfPdSn has states deep in its gap, as a face that isn't fully reconstructed does. Its bare levels, the dipole and the work may therefore be far from a real surface's, and so may the line-up where the crystals hardly bond.", "The joined cell has next to no gap in r²SCAN, so the offsets depend on how the states there are filled."]}, "run_times": ["structure search with the learned potential PET-MAD and D3 (204 atoms): 864 s on 16 vCPUs (Intel Xeon).", "r²SCAN+rVV10 potentials and edges of a bulk crystal in our DFT code, 2 runs (3 to 20 atoms): 8 to 12 s each on 16 vCPUs (AMD EPYC, Intel Xeon).", "HSE06 band edges of a bulk crystal in our DFT code, 2 runs (3 to 20 atoms): 8 to 12 s each on 16 vCPUs (AMD EPYC, Intel Xeon).", "r²SCAN+rVV10 relaxation of a slab in our DFT code, 4 runs (84 to 204 atoms): 159 to 3,188 s each on 16 vCPUs (Intel Xeon).", "r²SCAN+rVV10 single point of a slab in our DFT code (204 atoms): 684 s on 60 vCPUs (Intel Xeon).", "r²SCAN+rVV10 single point of a slab in our DFT code, 2 runs (84 to 120 atoms): 258 to 329 s each on 16 vCPUs (Intel Xeon)."]}